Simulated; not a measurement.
{"formula": "Ga2Mo3O12", "space_group": "Pbcn", "property": "effective masses", "method": {"name": "r²SCAN without spin–orbit coupling or phonons, as the bare bands' conductivity masses, averaged over each edge's carriers at 300 K", "program": "The DFT code and BoltzTraP2 26.3.1"}, "notes": ["A carrier's mass is the harmonic mean over directions.", "The distance to the next band is the least at one k-point, among the states within 0.1 eV of the edge.", "A density-of-states mass gives the effective density of states at 300 K, and can lie under the conductivity mass where a band isn't parabolic.", "Coordinates of k are in the reciprocal axes of the conventional cell.", "The remaining notes are on the crystal's structure and ground state.", "In a wide-gap oxide of Ti, V, Nb, Ta, Mo or W, the gap in r²SCAN is typically 0 to 15% below the measured edge of absorption, by our tests."], "caution": "Some of these results are doubtful; see the notes after them.", "structure": {"cell": {"a": 12.714, "b": 9.2, "c": 9.273}, "sites": [["Ga", "8d", 0.1199, 0.2505, 0.0369], ["Mo", "4c", 0, 0.5231, 0.25], ["Mo", "8d", 0.1457, 0.0992, 0.3781], ["O", "8d", 0.0227, 0.1757, 0.4188], ["O", "8d", 0.0585, 0.3688, 0.884], ["O", "8d", 0.0976, 0.411, 0.1732], ["O", "8d", 0.1403, 0.0907, 0.903], ["O", "8d", 0.1755, 0.133, 0.1953], ["O", "8d", 0.2415, 0.1758, 0.4921]], "relaxed_in": "r²SCAN", "starting_structure": "a guess, made by putting other elements into another crystal's structure, and relaxing or resizing it with learned potentials"}, "values": {"electron_mass_mₑ": 9.0, "electron_masses_by_direction_mₑ": {"along b": 6.6, "along c": 7.4, "along a": 22}, "electron_density_of_states_mass_mₑ": 9.1, "effective_density_of_conduction_states_at_300_K_per_cm3": 6.9e+20, "conduction_bottom_at": "zone-boundary point k = (0, 0.5, 0)", "distance_to_the_next_conduction_band_eV": 0.0, "hole_mass_mₑ": 5.8, "hole_masses_by_direction_mₑ": {"along c": 5.0, "along b": 5.4, "along a": 7.2}, "hole_density_of_states_mass_mₑ": 4.5, "effective_density_of_valence_states_at_300_K_per_cm3": 2.4e+20, "valence_top_at": "Γ", "distance_to_the_next_valence_band_eV": 0.0}, "ground_state": {"method": "r²SCAN", "program": "dft", "energy_above_hull_meV_per_atom": 0, "magnetic_order": "none"}, "notes_on_the_results": {"notes": ["Two bands meet at the conduction bottom.", "A check of the slopes at some points suggests that the interpolation makes the electrons about 10% too heavy."], "on_the_method": {"known_error": "We have no test on bands as narrow as its electrons' and holes', whose masses depend strongly on the functional, and whose real carriers often hop as small polarons."}}, "run_times": {"this_property": ["r²SCAN single point with band energies, 8 runs (68 atoms, 8 k-points): from 17 s (bands at 1 k-point) to 2.9 min (bands at 127 k-points) on 16 vCPUs (AMD EPYC), summing to 17 min.", "BoltzTraP2, band interpolation and Boltzmann transport (68 atoms, 38 bands, 209 irreducible k-points): 7 s on 4 vCPUs (AMD EPYC).", "Together these used 4.5 vCPU-hours."]}}